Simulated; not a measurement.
{"material": "F-43m InSb(110) on P-3m1 Sm₂O₂Se(01-11)", "family": "junctions of semiconductors and insulators", "design": {"substrate": "Sm2O2Se", "film": "InSb", "fit": 1}, "method": "One abrupt interface between two stoichiometric slabs in vacuum, at 0 K, with the film strained to the substrate. Indices are on the axes of each space group's standard setting. Each crystal was relaxed beforehand in r²SCAN+rVV10 in VASP. The learned potential PET-MAD ranked its faces and endings, and with D3 chose the arrangement, and but for magnetic metals and some other magnets set the film's thinning and inner displacements and each slab's far face, which DFT holds as they are. r²SCAN+rVV10 in our DFT code (PAW, 480 eV, dipole correction) relaxed up to 6 Å on each side of the interface, and the same atoms of each slab alone, for up to three pairs of endings. The values are those of the pair with the highest work of separation less the cost of its two cuts, which is the potential's less what the bare slabs gain in DFT. Band edges are those of the unstrained bulk crystals in HSE06, plus any spin–orbit shift from r²SCAN in VASP, lined up by the atoms' potentials in each slab's middle, and followed to the interface along any field there.", "check_against_measurements": {"summary": "The valence offsets were compared with published measurements on 103 pairs, whatever face was measured, and the conduction offsets on 40, many of them derived from measured gaps. They were 0.91 and 0.93 eV off (root mean square). Half of the valence offsets were within 0.38 eV, but 19 missed by over 1 eV, and the worst by 3.9 eV. Sorted afterwards, those with a face that is said to be made neutral by a partly filled plane, or with a warning of a field, did no better than predicting no change, and those with a gap of over 6 eV were about 1.2 eV off. The work and the dipole are unchecked. About a fifth of the library was added after this comparison: most of its magnets, ordered alloys and semimetals, every crystal of over 24 atoms, and those with Pr, Nd or a noble gas.", "properties": {"valence offset": {"bar": "missed, with a mean error in a change of 0.92 eV, against a bar of 0.35 and 1.76 for predicting no change", "least_change_taken_as_resolved": "0.95 eV"}, "conduction offset": {"bar": "missed, with a mean error in a change of 0.70 eV, against a bar of 0.35 and 1.42 for predicting no change", "least_change_taken_as_resolved": "0.95 eV"}}}, "known_limit": "Where our DFT code holds a lanthanide's 4f shell in the core, it uses pslibrary's PAW files with an added f projector. That projector was set by agreement with VASP, so a repeat in VASP isn't wholly independent. Our DFT code often warns that a k-mesh, which is shifted off Γ, lacks the crystal's symmetry. For 107 bulk crystals with that warning, the HSE06 gaps were within 0.1 eV of VASP's. Its effect on the slabs is untested.", "warnings": ["The 4f electrons of Sm are held in the core, as for a trivalent atom, by pslibrary's PAW files with an added f projector that was set by agreement with VASP.", "Nothing tests how far the two crystals would react in time, or whether this interface could be grown. Other faces, endings or oxygen contents can give very different values."], "caution": "Some of these results are doubtful; see the notes after them.", "substrate": {"formula": "Sm2O2Se", "space_group": "P-3m1", "lattice_lengths_A": [3.927, 3.927, 6.93], "face": "(01-11)", "cells_in_the_ending": 1, "outer_planes_before_relaxing": "O, Sm₂Se at 0.9 Å, O at 1.8 Å", "on_the_relaxed_bare_face": "each element's outermost atom lies at a depth of 0.0 Å for O, 0.5 Å for Se and 0.6 Å for Sm", "hse06_gap_eV": 2.97, "r2scan_rvv10_gap_without_spin_orbit_coupling_eV": 2.46, "spin_orbit_coupling_included": true, "bare_ionisation_energy_eV": 5.16, "bare_electron_affinity_eV": 2.19}, "film": {"formula": "InSb", "space_group": "F-43m", "lattice_lengths_A": [6.528, 6.528, 6.528], "face": "(110)", "cells_in_the_ending": 1, "outer_planes_before_relaxing": "InSb, InSb at 2.3 Å", "on_the_relaxed_bare_face": "each element's outermost atom lies at a depth of 0.0 Å for Sb and 0.8 Å for In", "note": "The lattice lengths are the unstrained crystal's, and the bare levels the strained film's.", "hse06_gap_eV": 0.09, "r2scan_rvv10_gap_without_spin_orbit_coupling_eV": 0.09, "spin_orbit_coupling_included": true, "bare_ionisation_energy_eV": 4.6, "bare_electron_affinity_eV": 4.51}, "fit": "5 cells of InSb(110) on 5 of Sm₂O₂Se(01-11), with [1-1-2] along [1-213], in 151.6 Å² and 250 atoms; the film is strained by +1.7% and −1.1% in the plane and −0.3% along its normal", "values": {"valence_offset_eV": 1.36, "conduction_offset_eV": -1.52, "work_of_separation_J_per_m2": 0.34, "shortest_distance_across_A": 2.29, "interface_dipole_eV": 0.8, "alignment": "straddling (type I), with the lower conduction edge in InSb and the higher valence edge in InSb"}, "standard_errors": {}, "definitions": {"valence_offset_eV": "The film's valence edge less the substrate's.", "conduction_offset_eV": "The film's conduction edge less the substrate's.", "work_of_separation_J_per_m2": "The energy to part the interface into two relaxed slabs, with the film still strained.", "shortest_distance_across_A": "The shortest distance between an atom of the substrate and one of the film.", "interface_dipole_eV": "How far joining raises the film's levels against the substrate's, from where a common vacuum level puts them."}, "search": ["the learned potential PET-MAD, with D3's dispersion, relaxed 32 placings, and has a work of separation of 0.38 J/m² for this one", "Sm₂O₂Se ends, before relaxing and in one cell of its face, in O, Sm₂Se at 0.9 Å, O at 1.8 Å", "InSb ends, before relaxing and in one cell of its face, in InSb, InSb at 2.3 Å", "the potential has no spin, and was given Y in place of Sm"], "other_endings": [], "bonding": "shortest distance across 2.29 Å (In–O, the film's atom first); contacts within 1.17 times their covalent radii and 0.7 Å of both atoms' shortest: In–O 1.3 per nm² at 2.29–2.34 Å, In–Se 1.3 per nm² at 2.85–2.89 Å, Sb–Sm 4.6 per nm² at 3.19–3.76 Å", "structure": {"cell_A": [[-1.963, 7.72, 0.0], [-17.671, -7.72, 0.0], [0.0, 0.0, 53.76]], "symbols": "O Sm Se Sm O O Sm Se Sm O O Sm Se Sm O O Sm Se Sm O O Sm Se Sm O O Sm Se Sm O O Sm Se Sm O O Sm Se Sm O O Sm Se Sm O O Sm Se Sm O O Sm Se Sm O O Sm Se Sm O O Sm Se Sm O O Sm Se Sm O O Sm Se Sm O O Sm Se Sm O O Sm Se Sm O O Sm Se Sm O O Sm Se Sm O O Sm Se Sm O O Sm Se Sm O O Sm Se Sm O O Sm Se Sm O O Sm Se Sm O O Sm Se Sm O O Sm Se Sm O O Sm Se Sm O O Sm Se Sm O O Sm Se Sm O O Sm Se Sm O In Sb In Sb In Sb In Sb In Sb In Sb In Sb In Sb In Sb In Sb In Sb In Sb In Sb In Sb In Sb In Sb In Sb In Sb In Sb In Sb In Sb In Sb In Sb In Sb In Sb In Sb In Sb In Sb In Sb In Sb In Sb In Sb In Sb In Sb In Sb In Sb In Sb In Sb In Sb In Sb In Sb In Sb In Sb In Sb In Sb In Sb In Sb In Sb In Sb In Sb", "substrate_atoms": 150, "positions_from_the_learned_potential_A": [[-11.78, 3.09, 7.21], [-13.75, 2.13, 7.74], [-11.78, -0.32, 7.63], [-9.82, -2.61, 8.09], [-11.78, -3.55, 8.79], [-13.74, 1.57, 9.9], [-11.78, 0.56, 10.58], [-9.82, -1.75, 10.79], [-11.78, -4.1, 10.93], [-11.78, 2.64, 11.61], [-11.78, 0.1, 12.8], [-9.82, -0.93, 13.56], [-11.78, -3.23, 13.69], [-11.78, 2.2, 13.83], [-13.74, 1.17, 14.58], [-9.82, -1.39, 15.85], [-11.78, -2.42, 16.61], [-11.78, 3.0, 16.74], [-13.74, 0.7, 16.88], [-11.78, -0.33, 17.64], [-11.77, -2.87, 18.84], [-9.77, -3.86, 19.55], [-13.71, 1.54, 19.77], [-11.76, -0.82, 19.83], [-9.79, -1.77, 20.5], [-11.59, 3.37, 21.75], [-11.72, -5.11, 22.44], [-15.72, 0.39, 23.02], [-9.72, -2.26, 22.69], [-11.78, -3.0, 22.69], [-7.85, 3.09, 7.21], [-9.82, 2.13, 7.74], [-7.85, -0.32, 7.63], [-7.85, 5.11, 8.09], [-9.82, 4.17, 8.79], [-9.82, 1.57, 9.9], [-7.85, 0.56, 10.58], [-5.89, -1.75, 10.79], [-9.82, 3.62, 10.93], [-7.85, 2.64, 11.61], [-7.85, 0.1, 12.8], [-5.89, -0.93, 13.56], [-7.85, -3.23, 13.69], [-7.85, 2.2, 13.83], [-9.82, 1.17, 14.58], [-5.89, -1.39, 15.85], [-7.85, -2.42, 16.61], [-7.85, 3.0, 16.74], [-9.82, 0.7, 16.88], [-7.85, -0.33, 17.64], [-7.84, -2.9, 18.83], [-7.84, 3.82, 19.53], [-9.81, 1.51, 19.76], [-7.82, -0.81, 19.84], [-5.87, -1.86, 20.51], [-7.73, 3.35, 21.75], [-9.69, 2.43, 22.55], [-11.66, 0.2, 23.22], [-5.77, -2.31, 22.7], [-7.69, -3.17, 23.38], [-3.93, 3.09, 7.21], [-5.89, 2.13, 7.74], [-3.93, -0.32, 7.63], [-3.93, 5.11, 8.09], [-5.89, 4.17, 8.79], [-5.89, 1.57, 9.9], [-3.93, 0.56, 10.58], [-3.93, 5.97, 10.79], [-5.89, 3.62, 10.93], [-3.93, 2.64, 11.61], [-3.93, 0.1, 12.8], [-3.93, 6.79, 13.56], [-5.89, 4.49, 13.69], [-3.93, 2.2, 13.83], [-5.89, 1.17, 14.58], [-3.93, 6.33, 15.85], [-5.89, 5.29, 16.61], [-3.93, 3.0, 16.74], [-5.89, 0.7, 16.88], [-3.93, -0.33, 17.64], [-5.89, 4.81, 18.81], [-3.94, 3.83, 19.5], [-5.9, 1.5, 19.69], [-3.92, -0.83, 19.8], [-3.92, 5.88, 20.49], [-4.01, 3.3, 21.69], [-5.88, 2.31, 22.47], [-7.76, -0.02, 22.69], [-3.9, 5.4, 22.67], [-5.72, 4.39, 23.57], [-17.67, -4.63, 7.21], [-1.97, 2.13, 7.74], [-1.96, 7.4, 7.63], [-17.67, -2.61, 8.09], [-1.96, 4.17, 8.79], [-1.96, 1.57, 9.9], [-17.67, -7.16, 10.58], [-17.67, -1.75, 10.79], [-1.96, 3.62, 10.93], [-17.67, -5.08, 11.61], [-17.67, -7.62, 12.8], [-17.67, -0.93, 13.56], [-1.96, 4.49, 13.69], [-17.67, -5.52, 13.83], [-1.96, 1.17, 14.58], [-17.67, -1.39, 15.85], [-1.96, 5.29, 16.61], [-17.67, -4.72, 16.74], [-1.96, 0.7, 16.88], [-1.96, 7.39, 17.64], [-1.97, 4.84, 18.82], [-17.71, -3.83, 19.51], [-2.0, 1.53, 19.65], [-1.99, 6.93, 19.81], [-17.69, -1.74, 20.51], [-17.8, -4.38, 21.64], [-2.04, 2.4, 22.39], [-3.93, -0.07, 22.6], [-17.81, -2.28, 22.7], [-2.03, 4.45, 23.19], [-13.74, -4.63, 7.21], [-15.71, -5.59, 7.74], [-15.71, -0.32, 7.63], [-13.74, -2.61, 8.09], [-15.71, -3.55, 8.79], [-15.71, -6.15, 9.9], [-15.71, 0.56, 10.58], [-13.75, -1.75, 10.79], [-15.71, -4.1, 10.93], [-13.74, -5.08, 11.61], [-15.71, 0.1, 12.8], [-13.74, -0.93, 13.56], [-15.71, -3.23, 13.69], [-13.74, -5.52, 13.83], [-15.71, -6.55, 14.58], [-13.74, -1.39, 15.85], [-15.71, -2.42, 16.61], [-13.74, -4.72, 16.74], [-17.67, 0.7, 16.88], [-15.71, -0.33, 17.64], [-15.72, -2.86, 18.84], [-13.74, -3.83, 19.53], [-15.69, -6.17, 19.65], [-15.74, -0.78, 19.81], [-13.77, -1.69, 20.49], [-13.79, -4.35, 21.67], [-15.77, -5.21, 22.3], [-0.08, 0.16, 22.58], [-13.83, -2.27, 22.66], [-15.85, -3.15, 22.97], [-8.52, 0.76, 45.73], [-11.15, 0.23, 46.55], [-7.36, -2.61, 44.06], [-7.74, 2.78, 43.97], [-8.36, 1.21, 41.7], [-11.09, 0.42, 41.7], [-7.38, -2.65, 39.4], [-7.75, 2.74, 39.4], [-8.36, 1.21, 37.1], [-11.09, 0.42, 37.1], [-7.38, -2.65, 34.8], [-7.75, 2.74, 34.8], [-8.36, 1.21, 32.5], [-11.09, 0.42, 32.5], [-7.38, -2.65, 30.2], [-7.75, 2.74, 30.2], [-8.29, 1.14, 27.92], [-11.02, 0.48, 27.95], [-7.68, -3.18, 25.74], [-7.86, 2.41, 25.46], [-4.2, -0.79, 45.73], [-6.83, -1.31, 46.55], [-5.01, 3.57, 44.06], [-3.42, 1.24, 43.97], [-4.04, -0.34, 41.7], [-6.77, -1.12, 41.7], [-5.02, 3.52, 39.4], [-3.43, 1.19, 39.4], [-4.04, -0.34, 37.1], [-6.77, -1.12, 37.1], [-5.02, 3.52, 34.8], [-3.43, 1.19, 34.8], [-4.04, -0.34, 32.5], [-6.77, -1.12, 32.5], [-5.02, 3.52, 30.2], [-3.43, 1.19, 30.2], [-4.12, -0.15, 27.76], [-6.79, -1.24, 27.76], [-5.39, 3.7, 25.71], [-3.45, 1.54, 25.51], [-15.2, -3.88, 45.73], [-17.82, -4.4, 46.55], [-16.0, 0.48, 44.06], [-14.41, -1.85, 43.97], [-15.04, -3.43, 41.7], [-17.77, -4.21, 41.7], [-16.02, 0.43, 39.4], [-14.43, -1.89, 39.4], [-15.04, -3.43, 37.1], [-17.77, -4.21, 37.1], [-16.02, 0.43, 34.8], [-14.43, -1.89, 34.8], [-15.04, -3.43, 32.5], [-17.77, -4.21, 32.5], [-16.02, 0.43, 30.2], [-14.43, -1.89, 30.2], [-14.87, -3.55, 28.0], [-17.64, -4.17, 27.99], [-16.02, -0.05, 25.75], [-14.24, -2.15, 25.73], [-1.84, 5.39, 45.73], [-4.47, 4.86, 46.55], [-0.69, 2.02, 44.06], [-18.73, -0.31, 43.97], [-1.69, 5.84, 41.7], [-4.42, 5.05, 41.7], [-0.71, 1.98, 39.4], [-18.75, -0.35, 39.4], [-1.69, 5.84, 37.1], [-4.42, 5.05, 37.1], [-0.71, 1.98, 34.8], [-18.75, -0.35, 34.8], [-1.69, 5.84, 32.5], [-4.42, 5.05, 32.5], [-0.71, 1.98, 30.2], [-18.75, -0.35, 30.2], [-1.71, 5.77, 27.99], [-4.51, 5.22, 27.92], [-0.73, 1.55, 26.23], [-18.77, -0.67, 25.61], [-12.84, 2.3, 45.73], [-15.47, 1.78, 46.55], [-11.68, -1.06, 44.06], [-10.09, -3.39, 43.97], [-12.68, 2.75, 41.7], [-13.45, -5.75, 41.7], [-11.7, -1.11, 39.4], [-10.11, -3.44, 39.4], [-12.68, 2.75, 37.1], [-13.45, -5.75, 37.1], [-11.7, -1.11, 34.8], [-10.11, -3.44, 34.8], [-12.68, 2.75, 32.5], [-13.45, -5.75, 32.5], [-11.7, -1.11, 30.2], [-10.11, -3.44, 30.2], [-12.71, 2.73, 27.94], [-15.37, 1.8, 27.84], [-11.68, -1.07, 25.72], [-10.41, -3.67, 25.51]], "relaxed_positions_A": [[-11.78, 3.09, 7.21], [-13.75, 2.13, 7.74], [-11.78, -0.32, 7.63], [-9.82, -2.61, 8.09], [-11.78, -3.55, 8.79], [-13.74, 1.57, 9.9], [-11.78, 0.56, 10.58], [-9.82, -1.75, 10.79], [-11.78, -4.1, 10.93], [-11.78, 2.64, 11.61], [-11.78, 0.1, 12.8], [-9.82, -0.93, 13.56], [-11.78, -3.23, 13.69], [-11.78, 2.2, 13.83], [-13.74, 1.17, 14.58], [-9.82, -1.39, 15.85], [-11.78, -2.42, 16.61], [-11.78, 3.0, 16.74], [-13.74, 0.7, 16.88], [-11.78, -0.33, 17.64], [-11.76, -2.88, 18.91], [-9.78, -3.92, 19.68], [-13.71, 1.51, 19.87], [-11.76, -0.82, 19.94], [-9.81, -1.82, 20.68], [-11.6, 3.29, 21.95], [-11.73, -5.25, 22.67], [-15.73, 0.23, 23.25], [-9.73, -2.29, 22.95], [-11.81, -3.1, 23.01], [-7.85, 3.09, 7.21], [-9.82, 2.13, 7.74], [-7.85, -0.32, 7.63], [-7.85, 5.11, 8.09], [-9.82, 4.17, 8.79], [-9.82, 1.57, 9.9], [-7.85, 0.56, 10.58], [-5.89, -1.75, 10.79], [-9.82, 3.62, 10.93], [-7.85, 2.64, 11.61], [-7.85, 0.1, 12.8], [-5.89, -0.93, 13.56], [-7.85, -3.23, 13.69], [-7.85, 2.2, 13.83], [-9.82, 1.17, 14.58], [-5.89, -1.39, 15.85], [-7.85, -2.42, 16.61], [-7.85, 3.0, 16.74], [-9.82, 0.7, 16.88], [-7.85, -0.33, 17.64], [-7.84, -2.91, 18.9], [-7.84, 3.76, 19.66], [-9.81, 1.47, 19.88], [-7.82, -0.81, 19.96], [-5.88, -1.89, 20.69], [-7.74, 3.31, 21.96], [-9.7, 2.34, 22.82], [-11.7, 0.12, 23.52], [-5.76, -2.33, 22.96], [-7.71, -3.22, 23.71], [-3.93, 3.09, 7.21], [-5.89, 2.13, 7.74], [-3.93, -0.32, 7.63], [-3.93, 5.11, 8.09], [-5.89, 4.17, 8.79], [-5.89, 1.57, 9.9], [-3.93, 0.56, 10.58], [-3.93, 5.97, 10.79], [-5.89, 3.62, 10.93], [-3.93, 2.64, 11.61], [-3.93, 0.1, 12.8], [-3.93, 6.79, 13.56], [-5.89, 4.49, 13.69], [-3.93, 2.2, 13.83], [-5.89, 1.17, 14.58], [-3.93, 6.33, 15.85], [-5.89, 5.29, 16.61], [-3.93, 3.0, 16.74], [-5.89, 0.7, 16.88], [-3.93, -0.33, 17.64], [-5.91, 4.8, 18.88], [-3.95, 3.78, 19.62], [-5.9, 1.47, 19.81], [-3.93, -0.83, 19.92], [-3.92, 5.86, 20.65], [-4.02, 3.29, 21.87], [-5.86, 2.23, 22.74], [-7.78, -0.06, 22.91], [-3.89, 5.38, 22.92], [-5.72, 4.33, 23.89], [-17.67, -4.63, 7.21], [-1.97, 2.13, 7.74], [-1.96, 7.4, 7.63], [-17.67, -2.61, 8.09], [-1.96, 4.17, 8.79], [-1.96, 1.57, 9.9], [-17.67, -7.16, 10.58], [-17.67, -1.75, 10.79], [-1.96, 3.62, 10.93], [-17.67, -5.08, 11.61], [-17.67, -7.62, 12.8], [-17.67, -0.93, 13.56], [-1.96, 4.49, 13.69], [-17.67, -5.52, 13.83], [-1.96, 1.17, 14.58], [-17.67, -1.39, 15.85], [-1.96, 5.29, 16.61], [-17.67, -4.72, 16.74], [-1.96, 0.7, 16.88], [-1.96, 7.39, 17.64], [-1.97, 4.83, 18.88], [-17.7, -3.89, 19.62], [-1.99, 1.5, 19.74], [-1.99, 6.93, 19.92], [-17.67, -1.78, 20.67], [-17.79, -4.42, 21.81], [-2.04, 2.3, 22.6], [-3.92, -0.09, 22.76], [-17.78, -2.32, 22.94], [-2.01, 4.35, 23.5], [-13.74, -4.63, 7.21], [-15.71, -5.59, 7.74], [-15.71, -0.32, 7.63], [-13.74, -2.61, 8.09], [-15.71, -3.55, 8.79], [-15.71, -6.15, 9.9], [-15.71, 0.56, 10.58], [-13.75, -1.75, 10.79], [-15.71, -4.1, 10.93], [-13.74, -5.08, 11.61], [-15.71, 0.1, 12.8], [-13.74, -0.93, 13.56], [-15.71, -3.23, 13.69], [-13.74, -5.52, 13.83], [-15.71, -6.55, 14.58], [-13.74, -1.39, 15.85], [-15.71, -2.42, 16.61], [-13.74, -4.72, 16.74], [-17.67, 0.7, 16.88], [-15.71, -0.33, 17.64], [-15.71, -2.86, 18.89], [-13.74, -3.89, 19.64], [-15.7, -6.2, 19.75], [-15.73, -0.78, 19.92], [-13.77, -1.74, 20.65], [-13.8, -4.42, 21.84], [-15.78, -5.35, 22.54], [-0.07, 0.09, 22.76], [-13.86, -2.3, 22.9], [-15.84, -3.3, 23.34], [-8.5, 0.77, 46.07], [-11.13, 0.24, 46.89], [-7.35, -2.6, 44.4], [-7.72, 2.79, 44.31], [-8.35, 1.22, 42.04], [-11.08, 0.43, 42.04], [-7.36, -2.64, 39.74], [-7.74, 2.75, 39.74], [-8.35, 1.22, 37.44], [-11.08, 0.43, 37.44], [-7.36, -2.64, 35.14], [-7.74, 2.75, 35.14], [-8.35, 1.22, 32.84], [-11.08, 0.43, 32.84], [-7.36, -2.64, 30.54], [-7.74, 2.75, 30.54], [-8.28, 1.14, 28.27], [-11.01, 0.46, 28.27], [-7.67, -3.2, 26.05], [-7.85, 2.39, 25.8], [-4.18, -0.78, 46.07], [-6.81, -1.3, 46.89], [-4.99, 3.58, 44.4], [-3.4, 1.25, 44.31], [-4.03, -0.33, 42.04], [-6.76, -1.11, 42.04], [-5.01, 3.53, 39.74], [-3.42, 1.2, 39.74], [-4.03, -0.33, 37.44], [-6.76, -1.11, 37.44], [-5.01, 3.53, 35.14], [-3.42, 1.2, 35.14], [-4.03, -0.33, 32.84], [-6.76, -1.11, 32.84], [-5.01, 3.53, 30.54], [-3.42, 1.2, 30.54], [-4.11, -0.16, 28.12], [-6.78, -1.24, 28.07], [-5.33, 3.62, 26.03], [-3.46, 1.43, 25.81], [-15.18, -3.87, 46.07], [-17.81, -4.39, 46.89], [-15.99, 0.49, 44.4], [-14.4, -1.84, 44.31], [-15.02, -3.42, 42.04], [-17.75, -4.2, 42.04], [-16.0, 0.44, 39.74], [-14.41, -1.89, 39.74], [-15.02, -3.42, 37.44], [-17.75, -4.2, 37.44], [-16.0, 0.44, 35.14], [-14.41, -1.89, 35.14], [-15.02, -3.42, 32.84], [-17.75, -4.2, 32.84], [-16.0, 0.44, 30.54], [-14.41, -1.89, 30.54], [-14.89, -3.55, 28.36], [-17.65, -4.13, 28.32], [-16.07, -0.04, 26.11], [-14.29, -2.17, 26.06], [-1.83, 5.4, 46.07], [-4.46, 4.87, 46.89], [-0.67, 2.03, 44.4], [-18.72, -0.3, 44.31], [-1.67, 5.85, 42.04], [-4.4, 5.06, 42.04], [-0.69, 1.99, 39.74], [-18.73, -0.34, 39.74], [-1.67, 5.85, 37.44], [-4.4, 5.06, 37.44], [-0.69, 1.99, 35.14], [-18.73, -0.34, 35.14], [-1.67, 5.85, 32.84], [-4.4, 5.06, 32.84], [-0.69, 1.99, 30.54], [-18.73, -0.34, 30.54], [-1.71, 5.82, 28.31], [-4.5, 5.2, 28.23], [-0.77, 1.6, 26.56], [-18.81, -0.63, 25.91], [-12.82, 2.31, 46.07], [-15.45, 1.78, 46.89], [-11.67, -1.05, 44.4], [-10.08, -3.38, 44.31], [-12.67, 2.76, 42.04], [-13.43, -5.75, 42.04], [-11.68, -1.1, 39.74], [-10.09, -3.43, 39.74], [-12.67, 2.76, 37.44], [-13.43, -5.75, 37.44], [-11.68, -1.1, 35.14], [-10.09, -3.43, 35.14], [-12.67, 2.76, 32.84], [-13.43, -5.75, 32.84], [-11.68, -1.1, 30.54], [-10.09, -3.43, 30.54], [-12.69, 2.72, 28.31], [-15.36, 1.82, 28.17], [-11.71, -1.14, 26.07], [-10.41, -3.72, 25.84]], "largest_force_eV_per_A": 0.023}, "notes_on_the_results": {"warnings": ["r²SCAN inverts InSb's bands, at least with spin–orbit coupling, so its shifts are those of its p and s levels at Γ, which were told apart once beforehand. Its edges are less sure for that."]}, "run_times": ["structure search with the learned potential PET-MAD and D3 (250 atoms): 361 s on 16 vCPUs (AMD EPYC).", "r²SCAN+rVV10 potentials and edges of a bulk crystal in our DFT code, 2 runs (2 to 5 atoms): 5 to 9 s each on 16 vCPUs (AMD EPYC, Intel Xeon).", "HSE06 band edges of a bulk crystal in our DFT code (5 atoms): 87 s on 16 vCPUs (Intel Xeon).", "HSE06 band edges of a bulk crystal in our DFT code (2 atoms): 6 s on 16 vCPUs (AMD EPYC).", "r²SCAN+rVV10 relaxation of a slab in our DFT code, 3 runs (100 to 250 atoms): 188 to 4,035 s each on 16 vCPUs (AMD EPYC).", "r²SCAN+rVV10 single point of a slab in our DFT code (250 atoms): 907 s on 60 vCPUs (AMD EPYC).", "r²SCAN+rVV10 single point of a slab in our DFT code, 2 runs (100 to 150 atoms): 162 to 379 s each on 16 vCPUs (AMD EPYC)."]}